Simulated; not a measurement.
{"formula": "Ra2US4", "space_group": "Pbam", "property": "magnetic ordering temperature, exchange couplings and magnons", "method": {"name": "r²SCAN+rVV10 fit to collinear orders' energies, with a classical Monte Carlo", "program": "The DFT code and UppASD 6.0.2", "known_error": "Our tests had too few crystals with such spins to give its error."}, "notes": ["These values belong to the calculated collinear order, which may well not be the real one, and another order would have others.", "The couplings are from the energies of collinear orders, with the relaxed crystal held. 13 runs were made, in cells of up to 28 atoms. The k-meshes have 24 to 48 points.", "The Curie–Weiss temperature is much rougher than an ordering temperature, and can have the wrong sign where couplings compete.", "With the same couplings, quantum spins S would have mean-field and Curie–Weiss temperatures (S + 1)/S times as large as these classical ones.", "The remaining notes are on the crystal's structure and ground state.", "Nearly all the compounds of Ra from which the hull is built are copies of like elements' compounds, so a missing competing phase is likelier than usual.", "A partly filled 5f shell has several states in r²SCAN, and a calculation can end in one that is up to 0.1 eV per atom above the lowest, with another gap and another ranking of the magnetic orders.", "The ground state's moments on uranium are the spins alone, without the orbital moments that spin–orbit coupling brings. The real moments on uranium, and their order, may be quite different, or they may vanish.", "r²SCAN puts the filled 5f levels of uranium too high and the empty ones too low, so the real gap may be much wider than r²SCAN's.", "With spin–orbit coupling a gap in r²SCAN+rVV10 is usually too narrow, so it needn't be nearer the real one than the gap without.", "r²SCAN+rVV10 can choose the wrong magnetic order, or give one to a crystal that really has none."], "caution": "Some of these results are doubtful; see the notes after them.", "values": {"curie_temperature_K": null}, "structure": {"cell": {"a": 7.909, "b": 12.601, "c": 4.369}, "sites": [["Ra", "4g", 0.0763, 0.3216, 0], ["U", "2b", 0, 0, 0.5], ["S", "4g", 0.209, 0.0521, 0], ["S", "4h", 0.1326, 0.8073, 0.5]], "relaxed_in": "r²SCAN+rVV10", "starting_structure": "a guess, made by putting other elements into another crystal's structure, with its cell estimated from like compounds, by learned potentials and a fit to DFT's volumes"}, "ground_state": {"method": "r²SCAN+rVV10", "program": "dft", "energy_above_hull_meV_per_atom": 25, "magnetic_order": "ferromagnetic", "kind_of_order_is_decided_in_this_method": false}, "notes_on_the_results": {"notes": ["Because of the f moments of U, none of the figures below is given as a value.", "They are fitted to E = −Σ J e·e over pairs of unit vectors, so a positive J favours parallel spins. There are 4 couplings, out to 8.6 Å, which take in those of longer bonds. Of the couplings, 1 is too small to tell from none, and taken as none. The model lacks a coupling between spins two steps apart along a row of neighbours, at 8.7 Å, which no order in a merely doubled cell can show. The fit misses the energies by 0.02 meV per spin, where those energies span 9.9 meV per spin. The spins are U 2.0 μB, by the orders' net moments. Spin–orbit coupling is left out, and the functional describes the f moments of U badly, so what follows may be far from the truth.", "The chief couplings in meV, each with the first atom's number of such neighbours: U–U +4.77 (2 at 4.37 Å), +0.08 (4 at 7.44 Å), −0.05 (8 at 8.63 Å).", "All of one atom's couplings add up to: U +9.45 meV.", "Cooled in UppASD, the model ends in another collinear order, 0.10 meV per spin below this order. That gain is 2.0% of the cooled state's energy. In that state the U–U pairs at 7.44 Å that are parallel in this order have a mean cosine of −1.00, and the U–U pairs at 8.63 Å that are parallel in this order have a mean cosine of −1.00.", "In a classical Monte Carlo (UppASD) the cooled state orders at 5.1 K, against 37 K in mean field. That state isn't the collinear order that was calculated. Its couplings of over a twentieth of the strongest join the spins only into chains. The Monte Carlo's figure then rests on what little holds the order together, and on the shape of the sample that was simulated, so it isn't given as a value. Whether and where the real crystal orders would also depend on quantum fluctuations and on the anisotropy, which is left out. The Curie–Weiss temperature is +37 K for these classical spins.", "The remaining notes are on the crystal's structure and ground state.", "The magnetic order is undecided, since the lowest states are too close to rank with confidence."]}, "run_times": {"this_property": ["r²SCAN+rVV10 single point, 13 runs (spin-polarised): from 49 s (14 atoms, 48 k-points) to 7.2 min (28 atoms, 24 k-points) on 16 vCPUs (Intel Xeon), summing to 43 min.", "UppASD, classical Heisenberg Monte Carlo temperature scan with the model's ground state (2 spins and 14 couplings per cell, supercells of some thousands of spins): 36 s on 16 vCPUs (AMD EPYC).", "Together these used 12 vCPU-hours."]}}